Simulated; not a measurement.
{"material": "Cmcm InI(010) on I4/mmm Ca₄Sb₂O(001)", "family": "junctions of semiconductors and insulators", "design": {"substrate": "Ca4Sb2O", "film": "InI", "fit": 1}, "method": "One abrupt interface between two stoichiometric slabs in vacuum, at 0 K, with the film strained to the substrate. Indices are on the axes of each space group's standard setting. Each crystal was relaxed beforehand in r²SCAN+rVV10 in VASP. The learned potential PET-MAD ranked its faces and endings, and with D3 chose the arrangement, and but for magnetic metals and some other magnets set the film's thinning and inner displacements and each slab's far face, which DFT holds as they are. r²SCAN+rVV10 in our DFT code (PAW, 480 eV, dipole correction) relaxed up to 6 Å on each side of the interface, and the same atoms of each slab alone, for up to three pairs of endings. The values are those of the pair with the highest work of separation less the cost of its two cuts, which is the potential's less what the bare slabs gain in DFT. Band edges are those of the unstrained bulk crystals in HSE06, plus any spin–orbit shift from r²SCAN in VASP, lined up by the atoms' potentials in each slab's middle, and followed to the interface along any field there.", "check_against_measurements": {"summary": "The valence offsets were compared with published measurements on 103 pairs, whatever face was measured, and the conduction offsets on 40, many of them derived from measured gaps. They were 0.91 and 0.93 eV off (root mean square). Half of the valence offsets were within 0.38 eV, but 19 missed by over 1 eV, and the worst by 3.9 eV. Sorted afterwards, those with a face that is said to be made neutral by a partly filled plane, or with a warning of a field, did no better than predicting no change, and those with a gap of over 6 eV were about 1.2 eV off. The work and the dipole are unchecked. About a fifth of the library was added after this comparison: most of its magnets, ordered alloys and semimetals, every crystal of over 24 atoms, and those with Pr, Nd or a noble gas.", "properties": {"valence offset": {"bar": "missed, with a mean error in a change of 0.92 eV, against a bar of 0.35 and 1.76 for predicting no change", "least_change_taken_as_resolved": "0.95 eV"}, "conduction offset": {"bar": "missed, with a mean error in a change of 0.70 eV, against a bar of 0.35 and 1.42 for predicting no change", "least_change_taken_as_resolved": "0.95 eV"}}}, "known_limit": "Our DFT code often warns that a k-mesh, which is shifted off Γ, lacks the crystal's symmetry. For 107 bulk crystals with that warning, the HSE06 gaps were within 0.1 eV of VASP's. Its effect on the slabs is untested.", "warnings": ["Nothing tests how far the two crystals would react in time, or whether this interface could be grown. Other faces, endings or oxygen contents can give very different values."], "substrate": {"formula": "Ca4Sb2O", "space_group": "I4/mmm", "lattice_lengths_A": [4.679, 4.679, 16.253], "face": "(001)", "cells_in_the_ending": 1, "outer_planes_before_relaxing": "Ca, Sb at 0.4 Å, Ca₂O at 2.7 Å", "on_the_relaxed_bare_face": "each element's outermost atom lies at a depth of 0.0 Å for Ca, 0.2 Å for Sb and 2.5 Å for O", "hse06_gap_eV": 1.36, "r2scan_rvv10_gap_without_spin_orbit_coupling_eV": 1.24, "spin_orbit_coupling_included": true, "bare_ionisation_energy_eV": 4.02, "bare_electron_affinity_eV": 2.66}, "film": {"formula": "InI", "space_group": "Cmcm", "lattice_lengths_A": [4.852, 12.628, 4.711], "face": "(010)", "cells_in_the_ending": 1, "outer_planes_before_relaxing": "In, I at 0.6 Å", "on_the_relaxed_bare_face": "each element's outermost atom lies at a depth of 0.0 Å for In and 0.7 Å for I", "note": "The lattice lengths are the unstrained crystal's, and the bare levels the strained film's.", "hse06_gap_eV": 1.42, "r2scan_rvv10_gap_without_spin_orbit_coupling_eV": 1.26, "spin_orbit_coupling_included": true, "bare_ionisation_energy_eV": 4.61, "bare_electron_affinity_eV": 3.19}, "fit": "1 cell of InI(010) on 1 of Ca₄Sb₂O(001), with [100] along [010], in 21.9 Å² and 37 atoms; the film is strained by −0.7% and −3.6% in the plane and +1.7% along its normal", "values": {"valence_offset_eV": -0.47, "conduction_offset_eV": -0.42, "work_of_separation_J_per_m2": 0.6, "shortest_distance_across_A": 3.15, "interface_dipole_eV": 0.11, "alignment": "staggered (type II), with the lower conduction edge in InI and the higher valence edge in Ca₄Sb₂O"}, "standard_errors": {}, "definitions": {"valence_offset_eV": "The film's valence edge less the substrate's.", "conduction_offset_eV": "The film's conduction edge less the substrate's.", "work_of_separation_J_per_m2": "The energy to part the interface into two relaxed slabs, with the film still strained.", "shortest_distance_across_A": "The shortest distance between an atom of the substrate and one of the film.", "interface_dipole_eV": "How far joining raises the film's levels against the substrate's, from where a common vacuum level puts them."}, "search": ["the learned potential PET-MAD, with D3's dispersion, relaxed 32 placings, and has a work of separation of 0.62 J/m² for this one", "Ca₄Sb₂O ends, before relaxing and in one cell of its face, in Ca, Sb at 0.4 Å, Ca₂O at 2.7 Å", "InI ends, before relaxing and in one cell of its face, in In, I at 0.6 Å"], "other_endings": [], "bonding": "shortest distance across 3.15 Å (I–Ca, the film's atom first); contacts within 1.17 times their covalent radii and 0.7 Å of both atoms' shortest: I–Ca 4.6 per nm² at 3.15 Å, In–Sb 4.6 per nm² at 3.22 Å", "structure": {"cell_A": [[4.679, 0.0, 0.0], [0.0, 4.679, 0.0], [0.0, 0.0, 61.44]], "symbols": "Ca Sb Ca Ca O Sb Ca Ca Sb Ca Ca O Sb Ca Ca Sb Ca Ca O Sb Ca In I I In In I I In In I I In In I I In", "substrate_atoms": 21, "positions_from_the_learned_potential_A": [[0.0, 4.68, 6.91], [2.34, 2.34, 7.15], [2.34, 4.68, 9.44], [0.0, 2.34, 9.44], [4.68, 4.68, 9.38], [2.34, 2.34, 11.71], [4.68, 4.68, 12.13], [2.34, 2.34, 14.88], [4.68, 4.68, 15.31], [4.68, 2.34, 17.57], [2.34, 4.68, 17.57], [2.34, 2.34, 17.57], [4.68, 4.68, 19.83], [2.34, 2.34, 20.26], [0.0, 0.0, 23.01], [2.34, 2.34, 23.43], [2.34, 4.68, 25.68], [0.0, 2.34, 25.68], [0.0, 4.68, 25.73], [2.34, 2.34, 27.95], [0.0, 4.68, 28.31], [2.3, 0.04, 54.53], [4.64, 2.38, 53.85], [2.31, 0.04, 51.27], [4.64, 2.38, 50.6], [4.66, 0.04, 48.12], [2.32, 2.38, 47.46], [4.66, 0.04, 44.86], [2.32, 2.38, 44.21], [2.32, 0.04, 41.7], [4.66, 2.38, 41.04], [2.32, 0.04, 38.44], [4.66, 2.38, 37.79], [4.63, 0.04, 35.36], [2.31, 2.38, 34.63], [0.01, 0.04, 31.45], [2.34, 2.37, 31.15]], "relaxed_positions_A": [[0.0, 4.68, 6.91], [2.34, 2.34, 7.15], [2.34, 4.68, 9.44], [0.0, 2.34, 9.44], [4.68, 4.68, 9.38], [2.34, 2.34, 11.71], [4.68, 4.68, 12.13], [2.34, 2.34, 14.88], [4.68, 4.68, 15.31], [4.68, 2.34, 17.57], [2.34, 4.68, 17.57], [2.34, 2.34, 17.57], [4.68, 4.68, 19.83], [2.34, 2.34, 20.26], [0.0, 0.0, 23.01], [2.34, 2.34, 23.43], [2.34, 4.68, 25.69], [0.0, 2.34, 25.69], [0.0, 4.68, 25.72], [2.34, 2.34, 27.95], [0.0, 4.68, 28.33], [2.3, 0.04, 54.52], [4.64, 2.38, 53.84], [2.31, 0.04, 51.27], [4.64, 2.38, 50.6], [4.66, 0.04, 48.11], [2.32, 2.38, 47.45], [4.66, 0.04, 44.85], [2.32, 2.38, 44.2], [2.32, 0.04, 41.69], [4.66, 2.38, 41.03], [2.32, 0.04, 38.43], [4.66, 2.38, 37.78], [4.63, 0.04, 35.32], [2.31, 2.38, 34.67], [0.0, 0.03, 31.48], [2.34, 2.37, 31.17]], "largest_force_eV_per_A": 0.017}, "run_times": ["structure search with the learned potential PET-MAD and D3 (37 atoms): 82 s on 16 vCPUs (AMD EPYC).", "r²SCAN+rVV10 potentials and edges of a bulk crystal in our DFT code, 2 runs (4 to 7 atoms): 4 to 9 s each on 16 vCPUs (AMD EPYC).", "HSE06 band edges of a bulk crystal in our DFT code, 2 runs (4 to 7 atoms): 8 to 9 s each on 16 vCPUs (AMD EPYC).", "r²SCAN+rVV10 relaxation of a slab in our DFT code, 3 runs (16 to 37 atoms): 22 to 71 s each on 16 vCPUs (AMD EPYC, Intel Xeon).", "r²SCAN+rVV10 single point of a slab in our DFT code, 3 runs (16 to 37 atoms): 11 to 50 s each on 16 vCPUs (AMD EPYC)."]}